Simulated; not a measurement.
{"reaction": "WBr5 + TiCl4 → WBr4Cl + TiBrCl3", "what": "Exchange of ligands in the gas: Br on W changes places with Cl on the Ti of TiCl4.", "about": "One reaction of two uncharged molecules in the gas. The first is a precursor for atomic layer or chemical vapour deposition, a fragment of one or the product of its earlier exchanges, and the other a co-reactant, etchant, by-product or radical that it may meet. Such reactions run where doses overlap, and are only analogues of those on a surface. The reaction was listed by rule, so the same pair may react faster in another way, and its molecules may never have been made. Each is taken as a monomer, though some, such as BH3 and many of Al's, dimerise. Formulas show which atoms are joined, and no multiple bonds.", "method": {"program": "PySCF 2.15.1, in Gaussian basis sets with density fitting. Elements beyond Kr have scalar-relativistic core potentials, and lighter ones no relativity.", "search": "The learned potential OrbMol-v2 searched each molecule's shapes, conformers and spins. It sought the path from random guesses with the bonds half made, and by drawing the free molecules together, and followed each saddle down on both sides. Isomers of one complex are taken to interconvert freely.", "structures": "The lowest few forms of each molecule and the lowest path's saddles were relaxed in ωB97X-D3(BJ), in def2-TZVP with def2-SVP on C and H. So were that path's intermediates, and the reactants' complex and the deepest one where the potential binds them by over 34 kJ/mol, in one whole spin. That functional also gave the harmonic vibrations (by finite differences), the dipoles, the Mayer bond orders and the Hirshfeld charges, whose free atoms are spherical, spin-restricted Hartree–Fock ones.", "energies": "Single points on those structures in def2-TZVPD, with no counterpoise correction. ωB97M-V is the main method, and each molecule has the spin that is lowest in it. Open shells are unrestricted, and so is a singlet saddle, pair's complex or molecule with a partly filled d shell, where ωB97X-D3(BJ) finds that lower. Those states were tested for stability only in that functional, from which the others start. The d⁰ molecules of Cr, Ru and Os were tested too, unless a doubt says otherwise, but are taken as open shells only where all four functionals prefer that by 8 kJ/mol or more, since exact exchange favours it. Other singlet molecules are restricted and untested. r²SCAN has no exact exchange, and usually puts barriers too low. Spin–orbit coupling is left out, but for the levels of free O, OH and halogen atoms, which are from separate first-order PBE0 runs in our DFT code.", "CCSD(T)": "On restricted Hartree–Fock orbitals with a frozen core, in def2-TZVPP, plus MP2's change on going to def2-QZVPP. It isn't extrapolated to a complete basis. Transition metals' outer s and p shells, and the d shells of Ga to Br and In to I, are correlated in these valence bases with no counterpoise correction, which overbinds their saddles and complexes (by up to 26 kJ/mol, or 39%, in a few tests in MP2).", "thermal_terms": "Ideal gases at 1 bar, of rigid rotors with unscaled harmonic vibrations, each in one conformer. The entropy of modes under about 100 cm⁻¹ is damped by Grimme's formula. All the methods share these terms.", "rates": "Transition-state theory from the free reactants over each saddle, with Eckart's tunnelling. That is in series with their meeting, as hard spheres 5 Å across, and with the products' parting, by detailed balance with such a meeting (or for a single product, with its falling apart at kT/h). They're forward rates, in the limit of high pressure, with any complex in a steady state. An error of 10 kJ/mol changes one eightfold at 300 °C. The shared entropies' error can be tenfold too, and isn't in the spread."}, "known_errors": ["Against measurements on small molecules, ωB97M-V missed three of our five marks. Its reaction enthalpies are off by 7 kJ/mol on average (8%) in 27 cases with no transition metal, which passed, and by 20 (24%) in 14 with one, which missed. Its 16 rates of abstraction are off threefold on average, which passed. Its 12 other rates are off twentyfold, and their changes between like cases by 106%, which missed. The worst are its only two of transition metals: Ti(NMe2)4 with NH3 is ten million times too slow, for no known reason, and Fe(CO)4 with H2, which changes spin, 20,000 times too fast. Its 20 activation energies are off by 7 kJ/mol (42%), which missed. In that order CCSD(T), which lacks that Ti case, is off by 6%, 16%, elevenfold, eightfold and 21%. Four more cases have no calculated rate. Nearly all the rates are of silanes and germanes, and none is of Mo, W, Ru, Rh or Ir, nor of an exchange between centres, a silylation, an addition to an oxo or a transfer of O.", "In 47 random cases with a rate, most of them small, a separate search from other random starts gave one over ten times higher in 1 (2%), by 300,000 times, and over ten times lower in 2.", "DFT refines only the potential's lowest saddle for a stage, unless that fails. "], "molecules": {"WBr5": {"spin": "doublet", "reacting_bonds": ["W–Br 2.39 Å, order 1.20"], "charges_e": ["W +0.39"], "dipole_D": 1.19, "symmetry_number": 2}, "TiCl4": {"spin": "singlet", "reacting_bonds": ["Ti–Cl 2.16 Å, order 1.20"], "dipole_D": 0.0, "symmetry_number": 12}, "WBr4Cl": {"spin": "doublet", "reacting_bonds": ["W–Cl 2.21 Å, order 1.25"], "charges_e": ["W +0.41"], "dipole_D": 0.7, "symmetry_number": 2}, "TiBrCl3": {"spin": "singlet", "reacting_bonds": ["Ti–Br 2.30 Å, order 1.21"], "dipole_D": 0.17, "symmetry_number": 3}}, "reaction_enthalpy_at_298_K_kJ_mol": {"ωB97M-V": -0.1, "PW6B95-D3(BJ)": 0.8, "PBE0-D3(BJ)": 0.4, "r²SCAN-D4": -1.3, "CCSD(T)": 0.7, "range": "2.1 kJ/mol, of values near zero", "signs": "too near zero to tell"}, "of_which_zero_point_kJ_mol": 0.3, "reaction_entropy_at_298_K_J_mol_K": 12.2, "ωB97M-V_reaction_free_energy_at_1_bar_kJ_mol": {"100 °C": -4.6, "200 °C": -5.9, "300 °C": -7.1, "400 °C": -8.3}, "paths": [{"whole_spin": "doublet", "tries": 192, "path": "The lowest found. A lower one may exist.", "stages": [{"saddle_between": "the reactants' complex and an intermediate with both the old and the new bonds, by descents in DFT", "imaginary_mode_cm-1": "34i", "enthalpy_over_the_free_reactants_at_298_K_kJ_mol": {"ωB97M-V": -11.3, "PW6B95-D3(BJ)": -19.1, "PBE0-D3(BJ)": -11.3, "r²SCAN-D4": -2.2, "range": "16.9 kJ/mol, 154% of their mean size", "signs": "agree"}, "of_which_zero_point_kJ_mol": 1.4, "entropy_at_298_K_J_mol_K": -172.5, "parting": ["W–Br 2.44 Å, order 1.05", "Ti–Cl 2.19 Å, order 1.03"], "forming": ["W–Cl 3.12 Å, order 0.23", "Ti–Br 3.50 Å, order 0.06"], "charge_on_the_first_reactants_atoms_e": -0.02, "spin_on_them": 1.0, "structure_Å": "W 0.00 0.00 0.00; Br -1.21 -1.08 -1.66; Br 1.35 -1.76 0.96; Br 2.01 0.70 -1.20; Br -0.73 2.30 -0.18; Br -1.45 -0.20 1.93; Ti 3.59 2.00 1.64; Cl 4.51 2.80 3.41; Cl 3.61 3.58 0.19; Cl 1.56 1.45 2.28; Cl 4.76 0.29 1.07"}, {"saddle_between": "an intermediate with both the old and the new bonds and the products' complex, by descents in DFT", "imaginary_mode_cm-1": "28i", "enthalpy_over_the_free_reactants_at_298_K_kJ_mol": {"ωB97M-V": -15.8, "PW6B95-D3(BJ)": -28.2, "PBE0-D3(BJ)": -21.3, "r²SCAN-D4": -8.7, "range": "19.5 kJ/mol, 105% of their mean size", "signs": "agree"}, "of_which_zero_point_kJ_mol": 2.5, "entropy_at_298_K_J_mol_K": -192.3, "parting": ["W–Br 2.64 Å, order 0.54", "Ti–Cl 3.54 Å, order 0.03"], "forming": ["W–Cl 2.27 Å, order 1.16", "Ti–Br 2.53 Å, order 0.72"], "other_bonds_between_the_two": ["Br–Ti 2.64 Å, order 0.59"], "charge_on_the_first_reactants_atoms_e": 0.08, "spin_on_them": 1.0, "structure_Å": "W 0.00 0.00 0.00; Br -1.43 -1.08 -1.94; Br 1.23 -2.27 -0.20; Br 1.43 0.71 -1.80; Br -1.33 2.00 -0.02; Br 1.42 0.71 1.78; Ti -0.86 -3.46 -1.30; Cl -2.80 -3.97 -2.15; Cl 0.44 -4.44 -2.70; Cl -1.01 -4.65 0.51; Cl -1.46 -1.15 1.31"}], "lowest_complexes_found": [{"what": "an intermediate with both the old and the new bonds", "enthalpy_over_the_free_reactants_at_298_K_kJ_mol": {"ωB97M-V": -25.6, "PW6B95-D3(BJ)": -44.1, "PBE0-D3(BJ)": -29.9, "r²SCAN-D4": -14.1, "range": "30.0 kJ/mol, 106% of their mean size", "signs": "agree"}, "entropy_at_298_K_J_mol_K": -183.3, "parting": ["W–Br 2.56 Å, order 0.69", "Ti–Cl 2.55 Å, order 0.48"], "forming": ["W–Cl 2.41 Å, order 0.73", "Ti–Br 2.67 Å, order 0.53"], "other_bonds_between_the_two": ["Br–Ti 2.67 Å, order 0.53"], "charge_on_the_first_reactants_atoms_e": 0.15, "spin_on_them": 0.99}, {"what": "the reactants' complex", "enthalpy_over_the_free_reactants_at_298_K_kJ_mol": {"ωB97M-V": -16.4, "PW6B95-D3(BJ)": -23.7, "PBE0-D3(BJ)": -18.3, "r²SCAN-D4": -10.4, "range": "13.3 kJ/mol, 77% of their mean size", "signs": "agree"}, "entropy_at_298_K_J_mol_K": -157.5, "parting": ["W–Br 2.39 Å, order 1.16", "Ti–Cl 2.16 Å, order 1.18"], "forming": ["W–Cl 4.16 Å, order 0.00", "Ti–Br 3.85 Å, order 0.02"], "charge_on_the_first_reactants_atoms_e": 0.03, "spin_on_them": 1.0}]}], "rates": {"°C": [100, 200, 300, 400], "log10_rate_constant_cm3_per_molecule_and_s": {"ωB97M-V": [-14.5, -14.8, -15.0, -15.2], "PW6B95-D3(BJ)": [-13.1, -13.7, -14.1, -14.4], "PBE0-D3(BJ)": [-14.2, -14.5, -14.8, -14.9], "r²SCAN-D4": [-15.6, -15.7, -15.8, -15.8], "range": [2.5, 2.0, 1.7, 1.4]}, "ωB97M-V_log10_chance_per_collision": [-4.8, -5.2, -5.4, -5.6], "ωB97M-V_limited_at_300_°C_by": "a saddle", "ωB97M-V_tunnelling_factor_at_the_highest_saddle": [1.0, 1.0, 1.0, 1.0]}, "doubts": ["An open 5d shell has strong spin–orbit coupling, which is left out, and can move these energies by tens of kJ/mol.", "Some of these results are doubtful; see the notes after them."], "notes_on_the_results": {"doubts": ["Its highest saddle lies below the free reactants in electronic energy, where transition-state theory overstates the rate. No barrier was sought on the way into the complex before it."]}, "run_times": ["search over shapes, conformers and spins, with the learned potential OrbMol-v2, 4 runs (5 to 6 atoms): 16 to 21 s each on 4 vCPUs (AMD EPYC, Intel Xeon).", "ωB97X-D3(BJ) relaxations and vibrations, and single points in four functionals, in PySCF, 2 runs (6 atoms): 6,955 to 8,581 s each on 16 vCPUs (AMD EPYC).", "ωB97X-D3(BJ) relaxations and vibrations, and single points in four functionals, in PySCF, 2 runs (5 atoms): 186 to 191 s each on 8 vCPUs (AMD EPYC).", "search for a reaction's path, with the learned potential OrbMol-v2, 2 runs (11 atoms): 243 to 267 s each on 16 vCPUs (AMD EPYC, Intel Xeon).", "ωB97X-D3(BJ) saddle search and vibrations, and single points in four functionals, in PySCF, 2 runs (11 atoms): 23,812 to 36,069 s each on 32 vCPUs (AMD EPYC).", "ωB97X-D3(BJ) relaxation of a complex, its vibrations, and single points in four functionals, in PySCF, 2 runs (11 atoms): 16,233 to 17,103 s each on 32 vCPUs (AMD EPYC, Intel Xeon).", "CCSD(T) in a triple-zeta basis, and MP2 in that and a quadruple-zeta one, in PySCF, 2 runs (6 atoms): 7,500 to 10,660 s each on 32 vCPUs (AMD EPYC, Intel Xeon).", "CCSD(T) in a triple-zeta basis, and MP2 in that and a quadruple-zeta one, in PySCF, 2 runs (5 atoms): 423 to 705 s each on 8 vCPUs (AMD EPYC)."]}